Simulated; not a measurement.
{"series": "Adsorption of the C2 hydrocarbons on hydroxylated anatase TiO₂(001), with 4.7 terminal OH per nm²", "what_changes": "the order of the C–C bond", "about": "These values are gathered from the members' own records, and the series may have further members that aren't given here. A pair of members is compared in the methods that have both. The methods disagree on it if two put it in opposite orders, each by more than any stated margin, and it's otherwise too close to tell if one is within that margin. Signs are counted likewise. A percentage is null where the mean size is within the margin. Agreement between methods doesn't show that they're right.", "quantities": [{"quantity": "adsorption energy, in eV", "methods_and_checks": ["Plane-wave PAW DFT, with one adsorbate in a periodic slab's cell. A learned potential proposed the poses, r²SCAN+rVV10 relaxed the best, and the other functionals took its lowest structure, which they relaxed again on metals and left as it was elsewhere, so another form may be lower in them. Each value is for the lowest structure found in which the adsorbate stays whole, counted from the clean slab and the free adsorbate, and is negative for binding. A member that reacted in every start, or in effect in its lowest structure, is missing. Reactions weren't searched for and no barrier was calculated, so a member with no remark on a lower product may be only metastable too. Members can also differ in their cell, as each one's coverage shows, and unlike surfaces in their slab's thickness and in how fully they're ended."], "members": [{"member": "C2H6", "note": "0.8 per nm²; no bond to the surface; its class is unchecked against measurements", "r²SCAN+rVV10": -0.27, "rev-vdW-DF2": -0.21, "RPBE-D3": -0.32, "HSE06-D3": -0.31, "ωB97M-V": -0.28}, {"member": "C2H4", "note": "0.8 per nm²; no bond to the surface; its class is unchecked against measurements", "r²SCAN+rVV10": -0.39, "rev-vdW-DF2": -0.35, "RPBE-D3": -0.41, "HSE06-D3": -0.43, "ωB97M-V": -0.36}, {"member": "C2H2", "note": "0.8 per nm²; no bond to the surface; its class is unchecked against measurements", "r²SCAN+rVV10": -0.36, "rev-vdW-DF2": -0.32, "RPBE-D3": -0.34, "HSE06-D3": -0.38, "ωB97M-V": -0.31}], "agreement": {"margin": 0.05, "all methods": {"on_each_member's_sign": {"agree": 3, "disagree": 0}, "on_each_pair's_order": {"agree": 1, "disagree": 0, "too_close_to_tell": 2}}, "rev-vdW-DF2 against r²SCAN+rVV10": {"on_each_member's_sign": {"agree": 3, "disagree": 0}, "on_each_pair's_order": {"agree": 2, "disagree": 0, "too_close_to_tell": 1}, "mean_difference": 0.0467, "mean_absolute_difference_as_percent_of_the_mean_size": 13.7, "mean_absolute_difference_in_changes_between_members_as_percent_of_their_mean_size": 16.7}, "RPBE-D3 against r²SCAN+rVV10": {"on_each_member's_sign": {"agree": 3, "disagree": 0}, "on_each_pair's_order": {"agree": 1, "disagree": 0, "too_close_to_tell": 2}, "mean_difference": -0.0167, "mean_absolute_difference_as_percent_of_the_mean_size": 8.8, "mean_absolute_difference_in_changes_between_members_as_percent_of_their_mean_size": 58.3}, "HSE06-D3 against r²SCAN+rVV10": {"on_each_member's_sign": {"agree": 3, "disagree": 0}, "on_each_pair's_order": {"agree": 2, "disagree": 0, "too_close_to_tell": 1}, "mean_difference": -0.0333, "mean_absolute_difference_as_percent_of_the_mean_size": 9.8, "mean_absolute_difference_in_changes_between_members_as_percent_of_their_mean_size": 16.7}, "ωB97M-V against r²SCAN+rVV10": {"on_each_member's_sign": {"agree": 3, "disagree": 0}, "on_each_pair's_order": {"agree": 1, "disagree": 0, "too_close_to_tell": 2}, "mean_difference": 0.0233, "mean_absolute_difference_as_percent_of_the_mean_size": 8.8, "mean_absolute_difference_in_changes_between_members_as_percent_of_their_mean_size": 50.0}}}]}